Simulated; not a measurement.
{"series": "Local modes of Li_Ga–Si_Ga(0) across hosts", "what_changes": "the host", "about": "These values are gathered from the members' own records, and the series may have further members that aren't given here. A pair of members is compared in the methods that have both. The methods disagree on it if two put it in opposite orders, each by more than any stated margin, and it's otherwise too close to tell if one is within that margin. Signs are counted likewise. A percentage is null where the mean size is within the margin. Agreement between methods doesn't show that they're right.", "quantities": [{"quantity": "the harmonic wavenumber of the highest local vibrational mode of the defect's light atoms and their neighbours, in cm⁻¹", "methods_and_checks": ["Plane-wave PAW DFT in VASP, by finite displacements, in cells of 64 to 224 sites. Each method relaxes the defect itself, on one fixed lattice. A mode counts as local only outside the host's phonon bands, so a defect with none may still vibrate faster than one whose mode lies in a gap between them. Another method's value is for the mode that is highest in r²SCAN, though it may not be that method's own highest. It's r²SCAN's value times their ratio, which may be from a smaller cell or fewer k-points. A small v is a vacancy. For modes of heavier atoms, r²SCAN passed a check against 45 measured lines in semiconductors, with none in an oxide. It found no mode for one. Its harmonic values of the rest were 2.0% off on average and 9% at worst, and its changes between defects in one host were 8% off, with the right sign in 269 of the 270 that were over 3%. HSE06 was about 2% off, and PBEsol and RPBE 3 to 4% too low."], "members": [{"member": "wurtzite GaN", "note": "In r²SCAN it lies 15% above the host's phonon bands. The light atom with the largest share is Si (23%), which is nearest to N at 1.73 Å and N at 1.79 Å.", "r²SCAN": 855.0}, {"member": "β-Ga₂O₃", "note": "In r²SCAN it lies 22% above the host's phonon bands. The light atom with the largest share is Si (38%), which is nearest to O at 1.60 Å and O at 1.66 Å.", "r²SCAN": 985.0, "HSE06": 995.0, "PBEsol": 957.0, "RPBE": 966.0}]}]}